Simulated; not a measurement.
{"formula": "Mg2(SeO3)F2", "space_group": "Pnma", "property": "elastic stiffness", "method": {"name": "r²SCAN, from the stresses under strains of about 1% with the atoms relaxed, at 0 K", "program": "dft", "known_error": "In our tests of r²SCAN on semiconductors and insulators without moments, the bulk modulus was typically 6% from the measured one (167 crystals), and the shear modulus 4%, mostly too high (57)."}, "notes": ["The constants are the independent ones, in Voigt's notation, with x along a and y in the plane of a and b.", "The first three moduli are a polycrystal's, as Hill's means of Reuss's and Voigt's bounds, and they give the sound speeds and the Debye temperature. The hydrostatic bulk modulus is a single crystal's, in the limit of zero pressure. The minimum conductivity is Cahill's estimate of what vibrations alone would carry in the same solid fully disordered, at high temperature, and isn't the crystal's.", "An elastically stable crystal can still have unstable vibrations.", "The remaining notes are on the crystal's structure and ground state.", "The gap in r²SCAN is typically 20 to 30% too narrow, by our tests."], "values": {"bulk_modulus_GPa": 78.0, "shear_modulus_GPa": 53.4, "young_modulus_GPa": 130, "poisson_ratio": 0.22, "elastically_stable": true, "elastic_constants_GPa": {"C11": 148, "C12": 42.4, "C13": 41.0, "C22": 196, "C23": 42.9, "C33": 119, "C44": 52.3, "C55": 49.4, "C66": 56.6}, "density_g_per_cm3": 3.78, "hydrostatic_bulk_modulus_GPa": 76.5, "bulk_modulus_bounds_GPa": [76.5, 79.5], "shear_modulus_bounds_GPa": [52.8, 54.1], "universal_anisotropy_index": 0.16, "bulk_over_shear_modulus": 1.46, "young_moduli_along_x_y_z_GPa": [130, 175, 102], "linear_compressibilities_along_x_y_z_per_TPa": [4.29, 2.89, 5.9], "longitudinal_sound_speed_km_per_s": 6.29, "transverse_sound_speed_km_per_s": 3.76, "mean_sound_speed_km_per_s": 4.16, "debye_temperature_K": 545, "minimum_lattice_thermal_conductivity_W_per_m_K": 1.5}, "structure": {"cell": {"a": 7.156, "b": 10.107, "c": 5.193}, "sites": [["Mg", "8d", 0.0938, 0.0629, 0.2469], ["Se", "4c", 0.3193, 0.25, 0.8477], ["O", "4c", 0.163, 0.25, 0.1027], ["O", "8d", 0.0407, 0.621, 0.4273], ["F", "8d", 0.159, 0.5417, 0.9251]], "relaxed_in": "r²SCAN", "starting_structure": "a guess, made by putting other elements into another crystal's structure, and relaxing or resizing it with learned potentials"}, "ground_state": {"method": "r²SCAN", "program": "dft", "energy_above_hull_meV_per_atom": 0, "magnetic_order": "none"}, "run_times": {"this_property": ["r²SCAN relaxation in a fixed cell for the elastic constants, 7 runs (32 atoms, 48 k-points): from 10 s (3 steps) to 24 s (5 steps) on 16 vCPUs (AMD EPYC), summing to 2.1 min."]}}